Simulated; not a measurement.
{"material": "Im-3m Ta(110) on I4₁/amd TiO₂(101)", "family": "metals on semiconductors and insulators", "design": {"substrate": "TiO2 I4_1/amd", "film": "Ta", "fit": 1}, "method": "One abrupt interface between two stoichiometric slabs in vacuum, at 0 K, with the film strained to the substrate. Indices are on the axes of each space group's standard setting. Each crystal was relaxed beforehand in r²SCAN+rVV10 in VASP. The learned potential PET-MAD ranked its faces and endings, and with D3 chose the arrangement, and but for magnetic metals and some other magnets set the film's thinning and inner displacements and each slab's far face, which DFT holds as they are. r²SCAN+rVV10 in our DFT code (PAW, 480 eV, dipole correction) relaxed up to 6 Å on each side of the interface, and the same atoms of each slab alone, for up to three pairs of endings. The values are those of the pair with the highest work of separation less the cost of its two cuts, which is the potential's less what the bare slabs gain in DFT. Band edges are those of the unstrained bulk crystals in HSE06, plus any spin–orbit shift from r²SCAN in VASP, lined up by the atoms' potentials in each slab's middle, and followed to the interface along any field there.", "check_against_measurements": {"summary": "The barriers were compared with published measurements on 249 pairs, whatever face was measured and with a pair's two barriers related by its measured gap, and were 0.45 eV off for electrons and 0.53 for holes (root mean square), with the largest misses on wide gaps. Their differences between two substrates under one metal beat predicting none, though for electrons only narrowly without the gaps of over 5 eV, but those between two metals on one substrate didn't: they were 0.44 eV off against 0.38, though 70% of those measured at 0.2 eV or more had the right sign. The works were compared with those of 62 pairs, mostly from liquid drops on ceramics or glass and then raised by 28% (the median by which the solid metals' calculated surface energies exceed their liquids' measured surface tensions), and were 0.76 J/m² too high on average, most of all on nitrides, SiC and diamond, and their differences were worse than predicting none (1.04 against 0.54 J/m²). The dipole is unchecked. Where two metals' barriers were calculated to differ by 0.65 eV or more, the measured difference was typically a third of that, so a ranking of metals is the calculation's, and may not hold in real contacts. The 25 electron barriers that were calculated at 0.6 eV or less, with 1.5 eV or more for holes, were 0.5 eV too low on average. About a fifth of the library was added after this comparison: most of its magnets, ordered alloys and semimetals, every crystal of over 24 atoms, and those with Pr, Nd or a noble gas. Eleven electron barriers with those metals, seven of them Cr's, were then 0.77 eV off, or 0.43 without Cr on BN, which was 2.2 eV too low. Three more were stopped unfinished.", "properties": {"electron barrier": {"bar": "missed, with an error in a change of substrate of 0.63 eV, against a bar of 0.40 and 1.31 for predicting no change", "least_change_taken_as_resolved": "0.65 eV"}, "hole barrier": {"bar": "missed, with an error in a change of substrate of 0.80 eV, against a bar of 0.40 and 1.71 for predicting no change", "least_change_taken_as_resolved": "0.8 eV"}}, "failed": {"a barrier's change between two metals on one substrate": "an error of 0.44 eV, against a bar of 0.40 and 0.38 for predicting no change", "work of separation": "an error in a change of 1.04 J/m², against a bar of 0.45 and 0.54 for predicting no change"}}, "known_limit": "Against measurements of liquid metals on crystals with a gap, this method's works of separation did worse than predicting no change. They are those of ideal, clean faces, and can be many times the measured ones, above all on diamond, SiC and nitrides. Our DFT code often warns that a k-mesh, which is shifted off Γ, lacks the crystal's symmetry. For 107 bulk crystals with that warning, the HSE06 gaps were within 0.1 eV of VASP's. Its effect on the slabs is untested.", "warnings": ["Nothing tests how far the two crystals would react in time, or whether this interface could be grown. Other faces, endings or oxygen contents can give very different values."], "caution": "Some of these results are doubtful; see the notes after them.", "substrate": {"formula": "TiO2", "space_group": "I4_1/amd", "lattice_lengths_A": [3.785, 3.785, 9.516], "face": "(101)", "cells_in_the_ending": 1, "outer_planes_before_relaxing": "O, TiO at 0.8 Å, TiO at 1.5 Å, O at 2.3 Å", "on_the_relaxed_bare_face": "each element's outermost atom lies at a depth of 0.0 Å for O and 0.8 Å for Ti", "hse06_gap_eV": 3.59, "r2scan_rvv10_gap_without_spin_orbit_coupling_eV": 2.48, "spin_orbit_coupling_included": false, "bare_ionisation_energy_eV": 8.53, "bare_electron_affinity_eV": 4.94}, "film": {"formula": "Ta", "space_group": "Im-3m", "lattice_lengths_A": [3.294, 3.294, 3.294], "face": "(110)", "cells_in_the_ending": 1, "outer_planes_before_relaxing": "Ta, Ta at 2.3 Å", "note": "The lattice lengths are the unstrained crystal's, and the bare levels the strained film's.", "bare_work_function_eV": 5.06}, "fit": "8 cells of Ta(110) on 3 of TiO₂(101), with [1-11] along [1-1-1], in 58.2 Å² and 148 atoms; the film is strained by −0.5% and −4.8% in the plane and +3.0% along its normal", "values": {"electron_barrier_eV": 0.14, "hole_barrier_eV": 3.45, "work_of_separation_J_per_m2": 2.29, "shortest_distance_across_A": 1.96, "interface_dipole_eV": -0.02}, "standard_errors": {"electron_barrier_eV": 0.2, "hole_barrier_eV": 0.2, "interface_dipole_eV": 0.2}, "definitions": {"electron_barrier_eV": "The substrate's conduction edge less the Fermi level.", "hole_barrier_eV": "The Fermi level less the substrate's valence edge.", "work_of_separation_J_per_m2": "The energy to part the interface into two relaxed slabs, with the film still strained.", "shortest_distance_across_A": "The shortest distance between an atom of the substrate and one of the film.", "interface_dipole_eV": "How far joining raises the film's levels against the substrate's, from where a common vacuum level puts them.", "standard_errors": "Rough allowances for tied endings, a field in a slab, charge in r²SCAN's bands or a semimetal's gap on the k-mesh. They aren't statistical, and leave out the method's own error."}, "search": ["the learned potential PET-MAD, with D3's dispersion, relaxed 32 placings, and has a work of separation of 2.36 J/m² for this one", "TiO₂ ends, before relaxing and in one cell of its face, in O, TiO at 0.8 Å, TiO at 1.5 Å, O at 2.3 Å"], "other_endings": [], "bonding": "shortest distance across 1.96 Å (Ta–O, the film's atom first); contacts within 1.17 times their covalent radii and 0.7 Å of both atoms' shortest: Ta–O 15.5 per nm² at 1.96–2.39 Å, Ta–Ti 3.4 per nm² at 2.75–2.77 Å", "structure": {"cell_A": [[1.893, 5.121, 0.0], [-9.463, 5.121, 0.0], [0.0, 0.0, 44.8]], "symbols": "O Ti O O Ti O O Ti O O Ti O O Ti O O Ti O O Ti O O Ti O O Ti O O Ti O O Ti O O Ti O O Ti O O Ti O O Ti O O Ti O O Ti O O Ti O O Ti O O Ti O O Ti O O Ti O O Ti O O Ti O O Ti O O Ti O O Ti O O Ti O O Ti O O Ti O O Ti O O Ti O O Ti O O Ti O O Ti O O Ti O Ta Ta Ta Ta Ta Ta Ta Ta Ta Ta Ta Ta Ta Ta Ta Ta Ta Ta Ta Ta Ta Ta Ta Ta Ta Ta Ta Ta Ta Ta Ta Ta Ta Ta Ta Ta Ta Ta Ta Ta", "substrate_atoms": 108, "positions_from_the_learned_potential_A": [[-5.68, 6.07, 6.78], [-5.68, 7.68, 7.63], [-3.79, 8.18, 7.41], [-7.57, 4.52, 8.18], [-5.69, 4.89, 8.2], [-5.68, 6.75, 9.14], [-5.68, 4.5, 10.24], [-5.67, 6.26, 11.04], [-3.79, 6.66, 11.16], [-5.68, 8.14, 11.72], [-5.68, 3.39, 11.86], [-5.68, 5.23, 12.6], [-3.79, 8.17, 13.77], [-5.68, 4.9, 14.5], [-3.79, 5.26, 14.65], [-5.68, 6.74, 15.23], [-3.79, 7.11, 15.38], [-5.68, 3.83, 16.11], [-3.79, 6.77, 17.28], [-5.68, 3.5, 18.02], [-5.68, 8.99, 18.16], [-5.68, 5.34, 18.75], [-3.79, 5.71, 18.9], [-3.79, 7.55, 19.63], [-3.79, 5.38, 20.8], [-3.79, 7.22, 21.54], [-5.68, 7.6, 21.7], [-5.68, 3.93, 22.31], [-7.58, 4.31, 22.41], [-3.86, 6.12, 23.13], [-5.64, 9.13, 24.46], [-3.85, 5.67, 24.97], [-5.63, 6.37, 25.24], [-3.83, 7.78, 27.06], [-5.77, 8.07, 26.24], [-7.58, 4.88, 26.87], [-0.0, 0.95, 6.78], [-0.0, 2.56, 7.63], [-7.57, 8.18, 7.41], [-0.0, 4.52, 8.18], [-7.58, 10.01, 8.2], [-0.0, 1.63, 9.14], [-7.57, 9.62, 10.24], [0.0, 1.14, 11.04], [-7.57, 6.66, 11.16], [-0.0, 3.02, 11.72], [-7.57, 8.51, 11.86], [-0.0, 0.11, 12.6], [-7.57, 8.17, 13.77], [-7.57, 10.02, 14.5], [-7.57, 5.26, 14.65], [-0.0, 1.62, 15.23], [-7.57, 7.11, 15.38], [-7.57, 8.95, 16.11], [-7.57, 6.77, 17.28], [-7.57, 8.62, 18.02], [0.0, 3.86, 18.16], [-0.0, 0.22, 18.75], [-7.57, 5.71, 18.9], [-7.57, 7.55, 19.63], [-7.57, 5.38, 20.8], [-7.57, 7.22, 21.54], [-0.0, 2.43, 21.74], [-7.56, 9.08, 22.26], [-0.01, 4.3, 22.36], [-7.51, 6.17, 23.16], [0.11, 3.95, 24.27], [-7.54, 5.79, 25.0], [-0.03, 1.05, 25.05], [-7.67, 7.54, 26.21], [-0.05, 2.87, 25.85], [-0.45, 4.72, 26.48], [-1.9, 6.07, 6.78], [-3.79, 2.56, 7.63], [-1.89, 3.06, 7.41], [-3.79, 4.52, 8.18], [-1.9, 4.89, 8.2], [-1.89, 6.75, 9.14], [-1.89, 4.5, 10.24], [-1.89, 6.26, 11.04], [-1.89, 1.54, 11.16], [-3.79, 3.02, 11.72], [-1.89, 3.39, 11.86], [-1.89, 5.23, 12.6], [-1.89, 3.05, 13.77], [-1.89, 4.9, 14.5], [0.0, 5.26, 14.65], [-1.89, 6.74, 15.23], [-1.89, 1.99, 15.38], [-1.89, 3.83, 16.11], [-1.89, 1.65, 17.28], [-1.89, 3.5, 18.02], [-3.79, 3.86, 18.16], [-1.89, 5.34, 18.75], [0.0, 5.71, 18.9], [-1.89, 2.43, 19.63], [0.0, 5.38, 20.8], [-1.89, 2.1, 21.54], [-3.8, 2.46, 21.68], [-1.9, 3.93, 22.27], [-3.8, 4.31, 22.36], [-0.17, 6.15, 23.14], [-3.74, 3.93, 24.38], [-0.03, 5.79, 24.97], [-2.14, 6.37, 25.22], [-1.87, 2.3, 26.22], [-3.75, 2.9, 26.16], [-4.02, 4.79, 26.74], [-8.0, 7.2, 38.02], [0.52, 3.35, 35.74], [-8.0, 7.19, 33.32], [0.55, 3.35, 30.88], [-7.95, 7.33, 28.32], [-7.05, 9.76, 38.02], [-0.43, 0.79, 35.74], [-7.06, 9.75, 33.32], [-0.45, 0.82, 30.88], [-7.0, 9.84, 28.58], [-0.43, 4.64, 38.02], [-1.38, 5.91, 35.74], [-0.43, 4.63, 33.32], [-1.35, 5.88, 30.96], [-0.4, 4.61, 28.43], [-1.37, 2.08, 38.02], [-2.32, 3.35, 35.74], [-1.38, 2.07, 33.32], [-2.3, 3.31, 30.94], [-1.5, 2.13, 28.38], [-3.27, 4.64, 38.02], [-4.21, 5.91, 35.74], [-3.27, 4.63, 33.32], [-4.2, 5.91, 30.97], [-3.26, 4.61, 28.59], [-2.32, 7.2, 38.02], [-5.16, 3.35, 35.74], [-2.32, 7.19, 33.32], [-5.18, 3.38, 30.95], [-2.38, 7.22, 28.76], [-5.16, 7.2, 38.02], [-6.11, 8.47, 35.74], [-5.16, 7.19, 33.32], [-6.13, 8.51, 30.92], [-5.14, 7.16, 28.77], [-6.1, 4.64, 38.02], [-7.05, 5.91, 35.74], [-6.11, 4.63, 33.32], [-7.07, 5.93, 30.84], [-6.09, 4.62, 28.4]], "relaxed_positions_A": [[-5.68, 6.07, 6.78], [-5.68, 7.68, 7.63], [-3.79, 8.18, 7.41], [-7.57, 4.52, 8.18], [-5.69, 4.89, 8.2], [-5.68, 6.75, 9.14], [-5.68, 4.5, 10.24], [-5.67, 6.26, 11.04], [-3.79, 6.66, 11.16], [-5.68, 8.14, 11.72], [-5.68, 3.39, 11.86], [-5.68, 5.23, 12.6], [-3.79, 8.17, 13.77], [-5.68, 4.9, 14.5], [-3.79, 5.26, 14.65], [-5.68, 6.74, 15.23], [-3.79, 7.11, 15.38], [-5.68, 3.83, 16.11], [-3.79, 6.77, 17.28], [-5.68, 3.5, 18.02], [-5.68, 8.99, 18.16], [-5.68, 5.34, 18.75], [-3.79, 5.71, 18.9], [-3.79, 7.55, 19.63], [-3.79, 5.38, 20.8], [-3.79, 7.22, 21.54], [-5.68, 7.61, 21.7], [-5.68, 3.94, 22.32], [-7.56, 4.31, 22.41], [-3.84, 6.13, 23.13], [-5.61, 9.13, 24.48], [-3.83, 5.65, 24.98], [-5.62, 6.32, 25.29], [-3.84, 7.8, 27.09], [-5.76, 8.06, 26.25], [-7.59, 4.88, 26.91], [-0.0, 0.95, 6.78], [-0.0, 2.56, 7.63], [-7.57, 8.18, 7.41], [-0.0, 4.52, 8.18], [-7.58, 10.01, 8.2], [-0.0, 1.63, 9.14], [-7.57, 9.62, 10.24], [0.0, 1.14, 11.04], [-7.57, 6.66, 11.16], [0.0, 3.02, 11.72], [-7.57, 8.51, 11.86], [0.0, 0.11, 12.6], [-7.57, 8.17, 13.77], [-7.57, 10.02, 14.5], [-7.57, 5.26, 14.65], [0.0, 1.62, 15.23], [-7.57, 7.11, 15.38], [-7.57, 8.95, 16.11], [-7.57, 6.77, 17.28], [-7.57, 8.62, 18.02], [0.0, 3.86, 18.16], [0.0, 0.22, 18.75], [-7.57, 5.71, 18.9], [-7.57, 7.55, 19.63], [-7.57, 5.38, 20.8], [-7.57, 7.22, 21.54], [0.0, 2.45, 21.71], [-7.56, 9.07, 22.3], [0.0, 4.3, 22.36], [-7.53, 6.17, 23.18], [0.05, 3.96, 24.28], [-7.53, 5.78, 25.0], [-0.03, 1.02, 25.13], [-7.65, 7.57, 26.21], [-0.04, 2.88, 25.87], [-0.37, 4.72, 26.52], [-1.9, 6.07, 6.78], [-3.79, 2.56, 7.63], [-1.89, 3.06, 7.41], [-3.79, 4.52, 8.18], [-1.9, 4.89, 8.2], [-1.89, 6.75, 9.14], [-1.89, 4.5, 10.24], [-1.89, 6.26, 11.04], [-1.89, 1.54, 11.16], [-3.79, 3.02, 11.72], [-1.89, 3.39, 11.86], [-1.89, 5.23, 12.6], [-1.89, 3.05, 13.77], [-1.89, 4.9, 14.5], [0.0, 5.26, 14.65], [-1.89, 6.74, 15.23], [-1.89, 1.99, 15.38], [-1.89, 3.83, 16.11], [-1.89, 1.65, 17.28], [-1.89, 3.5, 18.02], [-3.79, 3.86, 18.16], [-1.89, 5.34, 18.75], [0.0, 5.71, 18.9], [-1.89, 2.43, 19.63], [0.0, 5.38, 20.8], [-1.89, 2.1, 21.54], [-3.8, 2.47, 21.67], [-1.9, 3.93, 22.29], [-3.79, 4.3, 22.36], [-0.11, 6.16, 23.14], [-3.78, 3.92, 24.39], [-0.02, 5.77, 24.97], [-2.1, 6.34, 25.24], [-1.87, 2.35, 26.22], [-3.74, 2.89, 26.17], [-3.92, 4.81, 26.75], [-8.0, 7.19, 38.07], [0.51, 3.35, 35.79], [-8.01, 7.18, 33.37], [0.53, 3.33, 30.9], [-7.92, 7.29, 28.34], [-7.06, 9.75, 38.07], [-0.43, 0.79, 35.79], [-7.06, 9.75, 33.37], [-0.46, 0.79, 30.95], [-7.02, 9.84, 28.6], [-0.43, 4.63, 38.07], [-1.38, 5.91, 35.79], [-0.44, 4.62, 33.37], [-1.36, 5.89, 31.0], [-0.39, 4.59, 28.48], [-1.38, 2.07, 38.07], [-2.33, 3.35, 35.79], [-1.38, 2.06, 33.37], [-2.29, 3.32, 30.97], [-1.48, 2.12, 28.39], [-3.27, 4.63, 38.07], [-4.22, 5.91, 35.79], [-3.28, 4.62, 33.37], [-4.2, 5.9, 31.02], [-3.24, 4.59, 28.61], [-2.32, 7.19, 38.07], [-5.17, 3.35, 35.79], [-2.33, 7.18, 33.37], [-5.18, 3.38, 31.0], [-2.36, 7.21, 28.75], [-5.16, 7.19, 38.07], [-6.11, 8.47, 35.79], [-5.17, 7.18, 33.37], [-6.15, 8.49, 30.98], [-5.13, 7.15, 28.78], [-6.11, 4.63, 38.07], [-7.06, 5.91, 35.79], [-6.11, 4.62, 33.37], [-7.08, 5.91, 30.9], [-6.11, 4.61, 28.45]], "largest_force_eV_per_A": 0.048}, "notes_on_the_results": {"warnings": ["The Fermi level has reached r²SCAN's own conduction band, whose carriers hold it back, so the barriers are less sure. The edges are read just behind the relaxed atoms.", "The joined cell has rearranged, moving an atom of O in TiO₂ by 1.3 Å, and another search could end elsewhere."]}, "run_times": ["structure search with the learned potential PET-MAD and D3 (148 atoms): 274 s on 16 vCPUs (AMD EPYC).", "r²SCAN+rVV10 potentials and edges of a bulk crystal in our DFT code (6 atoms): 7 s on 16 vCPUs (Intel Xeon).", "HSE06 band edges of a bulk crystal in our DFT code (6 atoms): 8 s on 16 vCPUs (AMD EPYC).", "r²SCAN+rVV10 relaxation of a slab in our DFT code, 3 runs (40 to 148 atoms): 44 to 354 s each on 16 vCPUs (AMD EPYC).", "r²SCAN+rVV10 single point of a slab in our DFT code, 3 runs (40 to 148 atoms): 27 to 400 s each on 16 vCPUs (AMD EPYC)."]}